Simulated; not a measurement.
{"formula": "CsYSe3O8", "space_group": "P-1", "property": "effective masses", "method": {"name": "r²SCAN without spin–orbit coupling or phonons, as the bare bands' conductivity masses, averaged over each edge's carriers at 300 K", "program": "The DFT code and BoltzTraP2 26.3.1", "known_error": "We have no test on bands as narrow as its holes', whose masses depend strongly on the functional, and whose real carriers often hop as small polarons, while in our tests the electrons' masses of 12 semiconductors were 8% off HSE06's."}, "notes": ["A carrier's mass is the harmonic mean over directions.", "The distance to the next band is the least at one k-point, among the states within 0.1 eV of the edge.", "Coordinates of k are in the reciprocal axes of the conventional cell.", "The remaining notes are on the crystal's structure and ground state.", "The gap in r²SCAN is typically 20 to 30% too narrow, by our tests."], "values": {"electron_mass_mₑ": 2.0, "electron_masses_by_direction_mₑ": {"at 19° from b": 0.83, "at 19° from the normal to the bc plane": 5.8, "at 16° from the normal to the ab plane": 11}, "electron_density_of_states_mass_mₑ": 3.0, "effective_density_of_conduction_states_at_300_K_per_cm3": 1.3e+20, "conduction_bottom_at": "zone-boundary point k = (0.5, 0, 0)", "distance_to_the_next_conduction_band_eV": 0.07, "hole_mass_mₑ": 4.7, "hole_masses_by_direction_mₑ": {"at 12° from [1−10]": 3.1, "at 10° from [11−1]": 4.0, "at 8° from [101]": 15}, "hole_density_of_states_mass_mₑ": 4.6, "effective_density_of_valence_states_at_300_K_per_cm3": 2.5e+20, "valence_top_at": "Γ", "distance_to_the_next_valence_band_eV": 0.02}, "structure": {"cell": {"a": 7.216, "b": 7.392, "c": 10.026, "alpha": 71.14, "beta": 71.73, "gamma": 65.13}, "sites": [["Cs", "2i", 0.1308, 0.1512, 0.5676], ["Y", "1a", 0, 0, 0], ["Y", "1h", 0.5, 0.5, 0.5], ["Se", "2i", 0.1158, 0.4955, 0.8238], ["Se", "2i", 0.4048, 0.9515, 0.1932], ["Se", "2i", 0.477, 0.3549, 0.1856], ["O", "2i", 0.0584, 0.2806, 0.8611], ["O", "2i", 0.1799, 0.5408, 0.6389], ["O", "2i", 0.1917, 0.9634, 0.1521], ["O", "2i", 0.2924, 0.8332, 0.8481], ["O", "2i", 0.3035, 0.2044, 0.2298], ["O", "2i", 0.3523, 0.4042, 0.8686], ["O", "2i", 0.3787, 0.8234, 0.3669], ["O", "2i", 0.4429, 0.3526, 0.3595]], "relaxed_in": "r²SCAN", "starting_structure": "a guess, made by putting other elements into another crystal's structure, and relaxing or resizing it with learned potentials"}, "ground_state": {"method": "r²SCAN", "program": "dft", "energy_above_hull_meV_per_atom": 0, "magnetic_order": "none"}, "notes_on_the_results": {"notes": ["The remaining notes are on the crystal's structure and ground state.", "The crystal's relaxation began in space group P1 with 26 atoms in the primitive cell, and ended within 0.03 Å of the higher symmetry of space group P-1."]}, "run_times": {"this_property": ["r²SCAN single point with band energies, 5 runs (26 atoms, 24 k-points): from 11 s (bands at 62 k-points) to 47 s (bands at 320 k-points) on 16 vCPUs, summing to 2.1 min.", "BoltzTraP2, band interpolation and Boltzmann transport (26 atoms, 6 bands, 579 irreducible k-points): 8 s on 4 vCPUs (AMD EPYC).", "Together these used 34 vCPU-minutes."]}}